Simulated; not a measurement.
{"series": "Ordered monolayers: R–COOH → RCOO* + H*; bare GaN(10-10); 4.06 molecules per nm²", "what_changes": "the tail", "about": "These values are gathered from the members' own records, and the series may have further members that aren't given here. A pair of members is compared in the methods that have both. The methods disagree on it if two put it in opposite orders, each by more than any stated margin, and it's otherwise too close to tell if one is within that margin. Signs are counted likewise. A percentage is null where the mean size is within the margin. Agreement between methods doesn't show that they're right.", "quantities": [{"quantity": "the energy of the equation, per molecule, in eV", "methods_and_checks": ["Plane-wave PAW DFT in VASP 6.6.1, at 0 K with no vibrations. rev-vdW-DF2 relaxed the structures, and r²SCAN+rVV10, optB88-vdW and BEEF-vdW are single points on those. These calculations missed our marks against measured monolayers, as their changes of work function are off by 69 to 87%, mostly too negative, and their energies are unchecked. A second, harder search of 55 random layers found a packing over 0.1 eV lower for 3 of them, by up to 0.3 eV (16%). It moved their changes of work function, which depend strongly on the packing, by about 0.14 eV (12%) on average, and by up to 1.6 eV."], "members": [{"member": "R = ethyl", "rev-vdW-DF2": -3.22, "r²SCAN+rVV10": -3.49, "optB88-vdW": -3.43, "BEEF-vdW": -3.04}, {"member": "R = butyl", "rev-vdW-DF2": -3.37, "r²SCAN+rVV10": -3.65, "optB88-vdW": -3.63, "BEEF-vdW": -3.12}, {"member": "R = pentafluorophenyl", "rev-vdW-DF2": -3.56, "r²SCAN+rVV10": -3.91, "optB88-vdW": -3.9, "BEEF-vdW": -3.37}, {"member": "R = phenyl", "rev-vdW-DF2": -3.41, "r²SCAN+rVV10": -3.72, "optB88-vdW": -3.68, "BEEF-vdW": -3.12}, {"member": "R = benzyl", "rev-vdW-DF2": -3.49, "r²SCAN+rVV10": -3.8, "optB88-vdW": -3.79, "BEEF-vdW": -3.17}, {"member": "R = octyl", "rev-vdW-DF2": -3.64, "r²SCAN+rVV10": -3.9, "optB88-vdW": -4.04, "BEEF-vdW": -3.39}, {"member": "R = 11-aminoundecyl", "rev-vdW-DF2": -3.98, "r²SCAN+rVV10": -4.26, "optB88-vdW": -4.51, "BEEF-vdW": -3.58}, {"member": "R = 11-hydroxyundecyl", "rev-vdW-DF2": -3.98, "r²SCAN+rVV10": -4.27, "optB88-vdW": -4.5, "BEEF-vdW": -3.56}, {"member": "R = undec-10-enyl", "rev-vdW-DF2": -3.84, "r²SCAN+rVV10": -4.11, "optB88-vdW": -4.33, "BEEF-vdW": -3.55}, {"member": "R = undecyl", "rev-vdW-DF2": -3.88, "r²SCAN+rVV10": -4.15, "optB88-vdW": -4.38, "BEEF-vdW": -3.58}, {"member": "R = 12,12,12-trifluorododecyl", "rev-vdW-DF2": -4.02, "r²SCAN+rVV10": -4.31, "optB88-vdW": -4.59, "BEEF-vdW": -3.74}, {"member": "R = biphenyl-4-yl", "rev-vdW-DF2": -3.79, "r²SCAN+rVV10": -4.09, "optB88-vdW": -4.2, "BEEF-vdW": -3.48}, {"member": "R = dodecyl", "rev-vdW-DF2": -3.95, "r²SCAN+rVV10": -4.21, "optB88-vdW": -4.49, "BEEF-vdW": -3.58}, {"member": "R = octadecyl", "rev-vdW-DF2": -4.48, "r²SCAN+rVV10": -4.76, "optB88-vdW": -5.23, "BEEF-vdW": -4.07}], "agreement": {"margin": 0.1, "all methods": {"on_each_member's_sign": {"agree": 14, "disagree": 0}, "on_each_pair's_order": {"agree": 64, "disagree": 0, "too_close_to_tell": 27}}, "r²SCAN+rVV10 against rev-vdW-DF2": {"on_each_member's_sign": {"agree": 14, "disagree": 0}, "on_each_pair's_order": {"agree": 73, "disagree": 0, "too_close_to_tell": 18}, "mean_difference": -0.287, "mean_absolute_difference_as_percent_of_the_mean_size": 7.6, "mean_absolute_difference_in_changes_between_members_as_percent_of_their_mean_size": 7.0}, "optB88-vdW against rev-vdW-DF2": {"on_each_member's_sign": {"agree": 14, "disagree": 0}, "on_each_pair's_order": {"agree": 75, "disagree": 0, "too_close_to_tell": 16}, "mean_difference": -0.435, "mean_absolute_difference_as_percent_of_the_mean_size": 11.6, "mean_absolute_difference_in_changes_between_members_as_percent_of_their_mean_size": 45.2}, "BEEF-vdW against rev-vdW-DF2": {"on_each_member's_sign": {"agree": 14, "disagree": 0}, "on_each_pair's_order": {"agree": 65, "disagree": 0, "too_close_to_tell": 26}, "mean_difference": 0.304, "mean_absolute_difference_as_percent_of_the_mean_size": 8.1, "mean_absolute_difference_in_changes_between_members_as_percent_of_their_mean_size": 23.0}}}, {"quantity": "the change of work function, in eV", "methods_and_checks": ["Plane-wave PAW DFT in VASP 6.6.1, at 0 K with no vibrations. rev-vdW-DF2 relaxed the structures, and r²SCAN+rVV10, optB88-vdW and BEEF-vdW are single points on those. These calculations missed our marks against measured monolayers, as their changes of work function are off by 69 to 87%, mostly too negative, and their energies are unchecked. A second, harder search of 55 random layers found a packing over 0.1 eV lower for 3 of them, by up to 0.3 eV (16%). It moved their changes of work function, which depend strongly on the packing, by about 0.14 eV (12%) on average, and by up to 1.6 eV."], "members": [{"member": "R = ethyl", "rev-vdW-DF2": -0.95, "r²SCAN+rVV10": -0.9, "optB88-vdW": -0.93, "BEEF-vdW": -0.8}, {"member": "R = butyl", "rev-vdW-DF2": -0.94, "r²SCAN+rVV10": -0.89, "optB88-vdW": -0.92, "BEEF-vdW": -0.81}, {"member": "R = pentafluorophenyl", "rev-vdW-DF2": 0.41, "r²SCAN+rVV10": 0.44, "optB88-vdW": 0.44, "BEEF-vdW": 0.57}, {"member": "R = phenyl", "rev-vdW-DF2": -1.29, "r²SCAN+rVV10": -1.26, "optB88-vdW": -1.29, "BEEF-vdW": -1.17}, {"member": "R = benzyl", "rev-vdW-DF2": -0.81, "r²SCAN+rVV10": -0.76, "optB88-vdW": -0.79, "BEEF-vdW": -0.67}, {"member": "R = octyl", "rev-vdW-DF2": -0.88, "r²SCAN+rVV10": -0.83, "optB88-vdW": -0.87, "BEEF-vdW": -0.75}, {"member": "R = 11-aminoundecyl", "rev-vdW-DF2": -0.85, "r²SCAN+rVV10": -0.82, "optB88-vdW": -0.83, "BEEF-vdW": -0.71}, {"member": "R = 11-hydroxyundecyl", "rev-vdW-DF2": -0.24, "r²SCAN+rVV10": -0.21, "optB88-vdW": -0.22, "BEEF-vdW": -0.1}, {"member": "R = undec-10-enyl", "rev-vdW-DF2": -0.72, "r²SCAN+rVV10": -0.66, "optB88-vdW": -0.7, "BEEF-vdW": -0.59}, {"member": "R = undecyl", "rev-vdW-DF2": -0.84, "r²SCAN+rVV10": -0.79, "optB88-vdW": -0.83, "BEEF-vdW": -0.71}, {"member": "R = 12,12,12-trifluorododecyl", "rev-vdW-DF2": 0.21, "r²SCAN+rVV10": 0.26, "optB88-vdW": 0.23, "BEEF-vdW": 0.35}, {"member": "R = biphenyl-4-yl", "rev-vdW-DF2": -1.33, "r²SCAN+rVV10": -1.29, "optB88-vdW": -1.32, "BEEF-vdW": -1.2}, {"member": "R = dodecyl", "rev-vdW-DF2": -0.93, "r²SCAN+rVV10": -0.89, "optB88-vdW": -0.92, "BEEF-vdW": -0.8}, {"member": "R = octadecyl", "rev-vdW-DF2": -1.02, "r²SCAN+rVV10": -0.98, "optB88-vdW": -1.01, "BEEF-vdW": -0.88}], "agreement": {"margin": 0.3, "all methods": {"on_each_member's_sign": {"agree": 12, "disagree": 0, "too_close_to_tell": 2}, "on_each_pair's_order": {"agree": 52, "disagree": 0, "too_close_to_tell": 39}}, "r²SCAN+rVV10 against rev-vdW-DF2": {"on_each_member's_sign": {"agree": 12, "disagree": 0, "too_close_to_tell": 2}, "on_each_pair's_order": {"agree": 52, "disagree": 0, "too_close_to_tell": 39}, "mean_difference": 0.0429, "mean_absolute_difference_as_percent_of_the_mean_size": 5.3, "mean_absolute_difference_in_changes_between_members_as_percent_of_their_mean_size": 2.1}, "optB88-vdW against rev-vdW-DF2": {"on_each_member's_sign": {"agree": 12, "disagree": 0, "too_close_to_tell": 2}, "on_each_pair's_order": {"agree": 52, "disagree": 0, "too_close_to_tell": 39}, "mean_difference": 0.0157, "mean_absolute_difference_as_percent_of_the_mean_size": 1.9, "mean_absolute_difference_in_changes_between_members_as_percent_of_their_mean_size": 1.5}, "BEEF-vdW against rev-vdW-DF2": {"on_each_member's_sign": {"agree": 12, "disagree": 0, "too_close_to_tell": 2}, "on_each_pair's_order": {"agree": 52, "disagree": 0, "too_close_to_tell": 39}, "mean_difference": 0.136, "mean_absolute_difference_as_percent_of_the_mean_size": 16.7, "mean_absolute_difference_in_changes_between_members_as_percent_of_their_mean_size": 2.0}}}]}